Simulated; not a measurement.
{"formula": "Fr3MnH5", "space_group": "I4/mcm", "property": "Bader charges", "method": {"name": "r²SCAN+rVV10, with Bader's analysis of the density", "program": "our DFT code", "known_error": "In our tests on over 100 crystals, our DFT code's and VASP's mean charges of an element differed by 0.01 e in the median, and by about 0.3 e at most, in perchlorates, where our DFT code's match a calculation with all the electrons."}, "notes": ["Sites are numbered by element in the order of the structure's list, and are given only where an element's atoms differ by 0.05 e or more.", "A Bader charge is not an oxidation state: in a salt it's usually smaller, and in an alloy it also counts how the atoms share the space.", "Our own script averages the atoms' charges, and gives any maximum of the density on a bond between two like atoms of a non-metal or metalloid to those atoms.", "The values leave out spin–orbit coupling.", "The remaining notes are on the crystal's structure and ground state.", "Nearly all the compounds of Fr from which the hull is built are copies of like elements' compounds, so a missing competing phase is likelier than usual.", "Without a U, the gap in r²SCAN+rVV10 of a compound with moments on an open d shell can be several times too narrow.", "r²SCAN+rVV10 can choose the wrong magnetic order, or give one to a crystal that really has none."], "values": {"mean_charges_e": {"Fr": 0.77, "Mn": 0.98, "H": -0.66}, "charges_of_unlike_sites_e": {"H1": -0.74, "H2": -0.64}, "mean_basin_volumes_Å3": {"Fr": 42.5, "Mn": 17.6, "H": 15.0}}, "structure": {"cell": {"a": 8.357, "c": 12.608}, "sites": [["Fr", "4a", 0, 0, 0.25], ["Fr", "8h", 0.181, 0.681, 0], ["Mn", "4b", 0, 0.5, 0.25], ["H", "4c", 0, 0, 0], ["H", "16l", 0.1206, 0.6206, 0.333]], "relaxed_in": "r²SCAN+rVV10", "starting_structure": "a guess, made by putting other elements into another crystal's structure, with its cell estimated from like compounds, by learned potentials and a fit to DFT's volumes"}, "ground_state": {"method": "r²SCAN+rVV10", "program": "our DFT code", "energy_above_hull_meV_per_atom": 0, "magnetic_order": "antiferromagnetic"}, "run_times": {"this_property": ["Our DFT code, r²SCAN+rVV10 single point with Bader charges (36 atoms, 64 k-points, spin-polarised): 3.6 min on 16 vCPUs (Intel Xeon)."]}}